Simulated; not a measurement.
{"series": "The wires of Cu (fcc) along [111]", "what_changes": "the diameter, and with it the cross-section's shape and any surplus element", "about": "These values are gathered from the members' own records, and the series may have further members that aren't given here. A pair of members is compared in the methods that have both. The methods disagree on it if two put it in opposite orders, each by more than any stated margin, and it's otherwise too close to tell if one is within that margin. Signs are counted likewise. A percentage is null where the mean size is within the margin. Agreement between methods doesn't show that they're right.", "quantities": [{"quantity": "the ballistic conductance per area along [111], in 1/(fΩ m²)", "methods_and_checks": ["Plane-wave DFT in VASP, for perfect, free-standing cuts through the crystal, relaxed in r²SCAN in their shortest repeat, and scaled to each other method's lattice. Sizes are nominal. The ballistic conductance counts the open channels at 300 K, and isn't a resistivity. It hasn't been checked against measurements."], "members": [{"member": "0.48 nm, of Cu10", "note": "An atom moved by 0.6 Å from the ideal cut, so this has partly rebuilt itself, and may no longer have the named faces or the crystal's packing. In r²SCAN, PBEsol and RPBE the chemical potential is over 0.05 eV from the self-consistent run's Fermi level, so that run's k-points or smearing may be too coarse, and the work function may be as far off.", "r²SCAN": 1.26, "PBEsol": 1.27, "RPBE": 1.19}, {"member": "0.57 nm, of Cu14", "note": "In RPBE the conductance changes by over half within 0.1 eV of the chemical potential, so a small error in the levels would move it much.", "r²SCAN": 0.725, "PBEsol": 0.819, "RPBE": 0.546}, {"member": "0.85 nm, of Cu31", "r²SCAN": 1.12, "PBEsol": 1.14, "RPBE": 0.912}, {"member": "0.99 nm, of Cu42", "r²SCAN": 0.815, "PBEsol": 0.84, "RPBE": 0.734}, {"member": "1.27 nm, of Cu69", "r²SCAN": 0.649, "PBEsol": 0.694, "RPBE": 0.65}], "agreement": {"margin": 0.03, "all methods": {"on_each_member's_sign": {"agree": 5, "disagree": 0}, "on_each_pair's_order": {"agree": 8, "disagree": 1, "too_close_to_tell": 1}}, "PBEsol against r²SCAN": {"on_each_member's_sign": {"agree": 5, "disagree": 0}, "on_each_pair's_order": {"agree": 9, "disagree": 0, "too_close_to_tell": 1}, "mean_difference": 0.0388, "mean_absolute_difference_as_percent_of_the_mean_size": 4.2, "mean_absolute_difference_in_changes_between_members_as_percent_of_their_mean_size": 11.9}, "RPBE against r²SCAN": {"on_each_member's_sign": {"agree": 5, "disagree": 0}, "on_each_pair's_order": {"agree": 9, "disagree": 1}, "mean_difference": -0.107, "mean_absolute_difference_as_percent_of_the_mean_size": 11.8, "mean_absolute_difference_in_changes_between_members_as_percent_of_their_mean_size": 32.6}}}, {"quantity": "the excess energy over the bulk and any surplus element, for the nominal surface, in J/m²", "methods_and_checks": ["Plane-wave DFT in VASP, for perfect, free-standing cuts through the crystal, relaxed in r²SCAN in their shortest repeat, and scaled to each other method's lattice. Sizes are nominal. The ballistic conductance counts the open channels at 300 K, and isn't a resistivity. It hasn't been checked against measurements."], "members": [{"member": "0.48 nm, of Cu10", "note": "An atom moved by 0.6 Å from the ideal cut, so this has partly rebuilt itself, and may no longer have the named faces or the crystal's packing. In r²SCAN, PBEsol and RPBE the chemical potential is over 0.05 eV from the self-consistent run's Fermi level, so that run's k-points or smearing may be too coarse, and the work function may be as far off.", "r²SCAN": 1.93, "PBEsol": 2.0, "RPBE": 1.35}, {"member": "0.57 nm, of Cu14", "note": "In RPBE the conductance changes by over half within 0.1 eV of the chemical potential, so a small error in the levels would move it much.", "r²SCAN": 2.04, "PBEsol": 2.12, "RPBE": 1.44}, {"member": "0.85 nm, of Cu31", "r²SCAN": 1.97, "PBEsol": 2.05, "RPBE": 1.4}, {"member": "0.99 nm, of Cu42", "r²SCAN": 1.95, "PBEsol": 2.03, "RPBE": 1.39}, {"member": "1.27 nm, of Cu69", "r²SCAN": 1.92, "PBEsol": 2.0, "RPBE": 1.37}], "agreement": {"margin": 0.03, "all methods": {"on_each_member's_sign": {"agree": 5, "disagree": 0}, "on_each_pair's_order": {"agree": 5, "disagree": 0, "too_close_to_tell": 5}}, "PBEsol against r²SCAN": {"on_each_member's_sign": {"agree": 5, "disagree": 0}, "on_each_pair's_order": {"agree": 6, "disagree": 0, "too_close_to_tell": 4}, "mean_difference": 0.078, "mean_absolute_difference_as_percent_of_the_mean_size": 4.0, "mean_absolute_difference_in_changes_between_members_as_percent_of_their_mean_size": 7.1}, "RPBE against r²SCAN": {"on_each_member's_sign": {"agree": 5, "disagree": 0}, "on_each_pair's_order": {"agree": 5, "disagree": 0, "too_close_to_tell": 5}, "mean_difference": -0.572, "mean_absolute_difference_as_percent_of_the_mean_size": 29.2, "mean_absolute_difference_in_changes_between_members_as_percent_of_their_mean_size": 42.9}}}]}